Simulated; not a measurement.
{"formula": "Ag4Mo5O17", "space_group": "P-1", "property": "band gap", "method": {"name": "HSE06, without phonons or spin–orbit coupling, but for the values that name the coupling", "program": "dft", "known_error": "In our tests on 25 oxides of early transition metals to which it gave 2 to 4 eV, HSE06 missed the measured gap, mostly an edge of absorption, by 0.4 eV on average, and was usually too wide."}, "notes": ["Coordinates of k are in the reciprocal axes of the conventional cell."], "structure": {"cell": {"a": 7.255, "b": 9.674, "c": 11.415, "alpha": 108.03, "beta": 92.97, "gamma": 106.81}, "sites": [["Ag", "2i", 0.0476, 0.2896, 0.0809], ["Ag", "2i", 0.1741, 0.8949, 0.2727], ["Ag", "2i", 0.2127, 0.7707, 0.5325], ["Ag", "2i", 0.3086, 0.4786, 0.4068], ["Mo", "2i", 0.157, 0.4499, 0.6818], ["Mo", "2i", 0.268, 0.0459, 0.8509], ["Mo", "2i", 0.3635, 0.1861, 0.6208], ["Mo", "2i", 0.375, 0.628, 0.0265], ["Mo", "2i", 0.4913, 0.2128, 0.1908], ["O", "2i", 0.0359, 0.4893, 0.2644], ["O", "2i", 0.0641, 0.0921, 0.8942], ["O", "2i", 0.0982, 0.3956, 0.5172], ["O", "2i", 0.1128, 0.267, 0.7028], ["O", "2i", 0.1684, 0.6733, 0.0642], ["O", "2i", 0.2284, 0.8623, 0.8626], ["O", "2i", 0.2305, 0.0077, 0.679], ["O", "2i", 0.2301, 0.1006, 0.4738], ["O", "2i", 0.28, 0.2565, 0.2192], ["O", "2i", 0.331, 0.4428, 0.0318], ["O", "2i", 0.3392, 0.5891, 0.8501], ["O", "2i", 0.3383, 0.6624, 0.6649], ["O", "2i", 0.4105, 0.8418, 0.3975], ["O", "2i", 0.4314, 0.3921, 0.646], ["O", "2i", 0.439, 0.0264, 0.1986], ["O", "2i", 0.4493, 0.1665, 0.0079], ["O", "2i", 0.4458, 0.2482, 0.8285]], "relaxed_in": "r²SCAN", "starting_structure": "a guess, made by putting other elements into another crystal's structure, and relaxing or resizing it with learned potentials"}, "values": {"band_gap_eV": 2.77, "gap_type": "direct", "valence_top_at": "Γ", "conduction_bottom_at": "Γ", "least_direct_gap_eV": 2.77, "band_gap_with_spin_orbit_eV": 2.74}, "ground_state": {"method": "r²SCAN", "program": "dft", "energy_above_hull_meV_per_atom": 0, "band_gap_eV": 1.77, "magnetic_order": "none"}, "notes_on_the_results": {"notes": ["The valence bands are as high at the zone-boundary point k = (0, 0.5, 0), to within 0.01 eV.", "The gap with spin–orbit coupling is HSE06's, less the 0.03 eV that the coupling takes from the gap in r²SCAN on this structure."]}, "run_times": {"this_property": ["HSE06 single point with band energies (52 atoms, 12 k-points, bands at 8 k-points): 99 s on 32 vCPUs (Intel Xeon).", "r²SCAN+SOC single point with band energies (52 atoms, 18 k-points, with a search for the band edges over many further k-points): 76 s on 16 vCPUs (AMD EPYC).", "Together these used 73 vCPU-minutes.", "Of these, the runs added for a study of the band edges with spin–orbit coupling (methods run: r²SCAN+SOC) used 20 vCPU-minutes.", "A calculation may also rest on runs that weren't added for it."]}}